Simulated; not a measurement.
{"material": "I4₁md TaAs(101) on P-1 Fe₃Al₂Si₃(001)", "family": "metals on semiconductors and insulators", "design": {"substrate": "Fe3Al2Si3", "film": "TaAs", "fit": 1}, "method": "One abrupt interface between two stoichiometric slabs in vacuum, at 0 K, with the film strained to the substrate. Indices are on the axes of each space group's standard setting. Each crystal was relaxed beforehand in r²SCAN+rVV10 in VASP. The learned potential PET-MAD ranked its faces and endings, and with D3 chose the arrangement, and but for magnetic metals and some other magnets set the film's thinning and inner displacements and each slab's far face, which DFT holds as they are. r²SCAN+rVV10 in our DFT code (PAW, 480 eV, dipole correction) relaxed up to 6 Å on each side of the interface, and the same atoms of each slab alone, for up to three pairs of endings. The values are those of the pair with the highest work of separation less the cost of its two cuts, which is the potential's less what the bare slabs gain in DFT. Band edges are those of the unstrained bulk crystals in HSE06, plus any spin–orbit shift from r²SCAN in VASP, lined up by the atoms' potentials in each slab's middle, and followed to the interface along any field there.", "check_against_measurements": {"summary": "The barriers were compared with published measurements on 249 pairs, whatever face was measured and with a pair's two barriers related by its measured gap, and were 0.45 eV off for electrons and 0.53 for holes (root mean square), with the largest misses on wide gaps. Their differences between two substrates under one metal beat predicting none, though for electrons only narrowly without the gaps of over 5 eV, but those between two metals on one substrate didn't: they were 0.44 eV off against 0.38, though 70% of those measured at 0.2 eV or more had the right sign. The works were compared with those of 62 pairs, mostly from liquid drops on ceramics or glass and then raised by 28% (the median by which the solid metals' calculated surface energies exceed their liquids' measured surface tensions), and were 0.76 J/m² too high on average, most of all on nitrides, SiC and diamond, and their differences were worse than predicting none (1.04 against 0.54 J/m²). The dipole is unchecked. Where two metals' barriers were calculated to differ by 0.65 eV or more, the measured difference was typically a third of that, so a ranking of metals is the calculation's, and may not hold in real contacts. The 25 electron barriers that were calculated at 0.6 eV or less, with 1.5 eV or more for holes, were 0.5 eV too low on average. About a fifth of the library was added after this comparison: most of its magnets, ordered alloys and semimetals, every crystal of over 24 atoms, and those with Pr, Nd or a noble gas. Eleven electron barriers with those metals, seven of them Cr's, were then 0.77 eV off, or 0.43 without Cr on BN, which was 2.2 eV too low. Three more were stopped unfinished.", "properties": {"electron barrier": {"bar": "missed, with an error in a change of substrate of 0.63 eV, against a bar of 0.40 and 1.31 for predicting no change", "least_change_taken_as_resolved": "0.65 eV"}, "hole barrier": {"bar": "missed, with an error in a change of substrate of 0.80 eV, against a bar of 0.40 and 1.71 for predicting no change", "least_change_taken_as_resolved": "0.8 eV"}}, "failed": {"a barrier's change between two metals on one substrate": "an error of 0.44 eV, against a bar of 0.40 and 0.38 for predicting no change", "work of separation": "an error in a change of 1.04 J/m², against a bar of 0.45 and 0.54 for predicting no change"}}, "known_limit": "Against measurements of liquid metals on crystals with a gap, this method's works of separation did worse than predicting no change. They are those of ideal, clean faces, and can be many times the measured ones, above all on diamond, SiC and nitrides.", "warnings": ["Nothing tests how far the two crystals would react in time, or whether this interface could be grown. Other faces, endings or oxygen contents can give very different values."], "caution": "Some of these results are doubtful; see the notes after them.", "substrate": {"formula": "Fe3Al2Si3", "space_group": "P-1", "lattice_lengths_A": [4.556, 6.258, 7.379], "face": "(001)", "cells_in_the_ending": 1, "outer_planes_before_relaxing": "Al, Fe at 0.7 Å, Si at 1.1 Å, FeAl at 2.1 Å", "on_the_relaxed_bare_face": "each element's outermost atom lies at a depth of 0.0 Å for Al, 0.5 Å for Fe and 0.9 Å for Si", "hse06_gap_eV": 1.0, "r2scan_rvv10_gap_without_spin_orbit_coupling_eV": 0.41, "spin_orbit_coupling_included": false, "bare_ionisation_energy_eV": 4.72, "bare_electron_affinity_eV": 3.72}, "film": {"formula": "TaAs", "space_group": "I4_1md", "lattice_lengths_A": [3.437, 3.437, 11.67], "face": "(101)", "cells_in_the_ending": 1, "outer_planes_before_relaxing": "As, Ta at 0.6 Å, Ta at 1.4 Å, As at 2.5 Å", "on_the_relaxed_bare_face": "each element's outermost atom lies at a depth of 0.0 Å for As and 0.8 Å for Ta", "note": "The lattice lengths are the unstrained crystal's, and the bare levels the strained film's.", "bare_work_function_eV": 4.69}, "fit": "4 cells of TaAs(101) on 3 of Fe₃Al₂Si₃(001), with [11-1] along [010], in 84.1 Å² and 256 atoms; the film is strained by +1.5% and −1.0% in the plane and −0.1% along its normal", "values": {"electron_barrier_eV": 0.84, "hole_barrier_eV": 0.16, "work_of_separation_J_per_m2": 3.3, "shortest_distance_across_A": 2.24, "interface_dipole_eV": 0.13}, "standard_errors": {"electron_barrier_eV": 0.2, "hole_barrier_eV": 0.2, "interface_dipole_eV": 0.2}, "definitions": {"electron_barrier_eV": "The substrate's conduction edge less the Fermi level.", "hole_barrier_eV": "The Fermi level less the substrate's valence edge.", "work_of_separation_J_per_m2": "The energy to part the interface into two relaxed slabs, with the film still strained.", "shortest_distance_across_A": "The shortest distance between an atom of the substrate and one of the film.", "interface_dipole_eV": "How far joining raises the film's levels against the substrate's, from where a common vacuum level puts them.", "standard_errors": "Rough allowances for tied endings, a field in a slab, charge in r²SCAN's bands or a semimetal's gap on the k-mesh. They aren't statistical, and leave out the method's own error."}, "search": ["the learned potential PET-MAD, with D3's dispersion, relaxed 32 placings of 2 pairs of endings, and has a work of separation of 3.56 J/m² for this one", "Fe₃Al₂Si₃ ends, before relaxing and in one cell of its face, in Al, Fe at 0.7 Å, Si at 1.1 Å, FeAl at 2.1 Å", "TaAs ends, before relaxing and in one cell of its face, in As, Ta at 0.6 Å, Ta at 1.4 Å, As at 2.5 Å"], "other_endings": ["in the same DFT with TaAs ending in As, As at 0.8 Å, Ta at 1.4 Å, Ta at 2.2 Å, which ranks 1.07 J/m² behind: electron barrier 0.85 eV, hole barrier 0.16 eV, dipole +0.91 eV and work of separation 2.38 J/m², with a bare work function of 5.47 eV for TaAs and As–Fe nearest across (its joined cell's furthest atom, of Al, moved 1.16 Å; less sure, for charge in r²SCAN's own bands and states deep in a bare slab's gap)"], "bonding": "shortest distance across 2.24 Å (As–Fe, the film's atom first); contacts within 1.17 times their covalent radii and 0.7 Å of both atoms' shortest: As–Fe 5.9 per nm² at 2.24–2.49 Å, Ta–Fe 5.9 per nm² at 2.40–3.12 Å, As–Al 3.6 per nm² at 2.43–2.74 Å, As–Si 1.2 per nm² at 2.50 Å, Ta–Si 3.6 per nm² at 2.57–3.08 Å, Ta–Al 10.7 per nm² at 2.62–3.18 Å", "structure": {"cell_A": [[-1.156, 6.15, 0.0], [-13.667, 0.0, 0.0], [0.0, 0.0, 53.76]], "symbols": "Al Fe Si Fe Al Si Fe Si Si Fe Si Al Fe Si Fe Al Al Fe Si Fe Al Si Fe Si Si Fe Si Al Fe Si Fe Al Al Fe Si Fe Al Si Fe Si Si Fe Si Al Fe Si Fe Al Al Fe Si Fe Al Si Fe Si Si Fe Si Al Fe Si Fe Al Al Fe Si Fe Al Si Fe Si Si Fe Si Al Fe Si Fe Al Al Fe Si Fe Al Si Fe Si Si Fe Si Al Fe Si Fe Al Al Fe Si Fe Al Si Fe Si Si Fe Si Al Fe Si Fe Al Al Fe Si Fe Al Si Fe Si Si Fe Si Al Fe Si Fe Al Al Fe Si Fe Al Si Fe Si Si Fe Si Al Fe Si Fe Al Al Fe Si Fe Al Si Fe Si Si Fe Si Al Fe Si Fe Al Al Fe Si Fe Al Si Fe Si Si Fe Si Al Fe Si Fe Al Al Fe Si Fe Al Si Fe Si Si Fe Si Al Fe Si Fe Al As Ta Ta As As Ta Ta As As Ta Ta As As Ta Ta As As Ta Ta As As Ta Ta As As Ta Ta As As Ta Ta As As Ta Ta As As Ta Ta As As Ta Ta As As Ta Ta As As Ta Ta As As Ta Ta As As Ta Ta As As Ta Ta As", "substrate_atoms": 192, "positions_from_the_learned_potential_A": [[-8.51, 2.81, 6.67], [-6.24, 2.78, 7.16], [-9.76, 4.8, 7.49], [-7.4, 4.82, 8.23], [-5.32, 1.0, 8.36], [-7.49, 2.63, 9.03], [-9.78, 3.54, 9.51], [-8.63, 5.76, 9.77], [-6.36, 5.31, 10.27], [-8.57, 1.34, 10.63], [-6.26, 2.23, 11.11], [-8.61, 3.81, 11.58], [-6.4, 0.07, 11.86], [-8.62, 0.28, 12.67], [-7.41, 2.21, 13.05], [-6.54, 4.41, 13.1], [-5.13, 2.45, 13.78], [-8.81, 4.66, 13.83], [-6.45, 0.44, 14.21], [-8.67, 0.64, 15.02], [-7.6, 3.07, 15.29], [-9.94, 4.64, 15.8], [-7.65, 5.51, 16.25], [-5.33, 1.52, 16.62], [-7.61, 1.13, 17.06], [-6.45, 3.28, 17.42], [-8.71, 4.16, 17.87], [-6.5, 5.73, 18.39], [-8.83, 2.01, 18.66], [-6.49, 2.21, 19.47], [-9.84, 4.14, 19.85], [-7.81, 0.19, 19.9], [-7.56, 4.38, 20.57], [-5.53, 0.44, 20.62], [-8.88, 2.37, 21.0], [-6.54, 2.57, 21.82], [-10.03, 5.0, 22.09], [-6.66, 0.42, 22.6], [-8.92, 1.29, 23.05], [-7.76, 3.45, 23.42], [-5.48, 3.06, 23.85], [-8.88, 5.21, 24.22], [-6.58, 6.09, 24.67], [-7.77, 1.51, 25.18], [-6.7, 3.94, 25.45], [-8.92, 4.14, 26.27], [-7.71, 6.07, 26.65], [-5.69, 2.12, 26.7], [-8.83, 0.16, 27.37], [-7.96, 2.37, 27.42], [-6.75, 4.3, 27.8], [-9.0, 4.49, 28.66], [-6.77, 0.75, 28.88], [-9.07, 2.31, 29.42], [-6.86, 3.26, 29.81], [-5.68, 5.48, 30.09], [-7.95, 4.98, 30.76], [-5.54, 1.12, 30.84], [-7.78, 1.71, 31.51], [-5.54, 3.56, 31.74], [-9.33, 5.56, 32.59], [-5.98, 0.08, 32.73], [-8.95, 1.66, 33.52], [-6.79, 2.68, 33.81], [-3.95, 2.81, 6.67], [-1.68, 2.78, 7.16], [-5.21, 4.8, 7.49], [-2.84, 4.82, 8.23], [-0.76, 1.0, 8.36], [-2.93, 2.63, 9.03], [-5.23, 3.54, 9.51], [-4.08, 5.76, 9.77], [-1.8, 5.31, 10.27], [-4.01, 1.34, 10.63], [-1.7, 2.23, 11.11], [-4.05, 3.81, 11.58], [-1.85, 0.07, 11.86], [-4.06, 0.28, 12.67], [-2.85, 2.21, 13.05], [-1.98, 4.41, 13.1], [-0.57, 2.45, 13.78], [-4.26, 4.66, 13.83], [-1.89, 0.44, 14.21], [-4.11, 0.64, 15.02], [-3.04, 3.07, 15.29], [-5.39, 4.64, 15.8], [-3.09, 5.51, 16.25], [-0.78, 1.52, 16.62], [-3.05, 1.13, 17.06], [-1.89, 3.28, 17.42], [-4.15, 4.16, 17.87], [-1.94, 5.73, 18.39], [-4.27, 2.01, 18.66], [-1.94, 2.21, 19.47], [-5.28, 4.14, 19.85], [-3.26, 0.19, 19.9], [-3.0, 4.38, 20.57], [-0.98, 0.44, 20.62], [-4.32, 2.37, 21.0], [-1.99, 2.57, 21.82], [-5.47, 5.0, 22.09], [-2.1, 0.42, 22.6], [-4.37, 1.29, 23.05], [-3.21, 3.45, 23.42], [-0.93, 3.06, 23.85], [-4.32, 5.21, 24.22], [-2.03, 6.09, 24.67], [-3.21, 1.51, 25.18], [-2.15, 3.94, 25.45], [-4.37, 4.14, 26.27], [-3.16, 6.07, 26.65], [-1.13, 2.12, 26.7], [-4.28, 0.16, 27.37], [-3.4, 2.37, 27.42], [-2.2, 4.3, 27.8], [-4.4, 4.52, 28.61], [-2.19, 0.79, 28.89], [-4.49, 2.37, 29.35], [-2.23, 3.28, 29.87], [-1.11, 5.42, 30.2], [-3.38, 5.04, 30.68], [-1.05, 1.03, 31.04], [-3.22, 1.95, 31.51], [-0.98, 3.58, 32.1], [-4.74, 5.91, 32.2], [-2.1, 6.09, 33.19], [-4.67, 1.89, 33.23], [-3.62, 4.11, 33.48], [-13.06, 2.81, 6.67], [-10.79, 2.78, 7.16], [-14.32, 4.8, 7.49], [-11.96, 4.82, 8.23], [-9.88, 1.0, 8.36], [-12.04, 2.63, 9.03], [-0.67, 3.54, 9.51], [-13.19, 5.76, 9.77], [-10.91, 5.31, 10.27], [-13.13, 1.34, 10.63], [-10.81, 2.23, 11.11], [-13.16, 3.81, 11.58], [-10.96, 0.07, 11.86], [-13.17, 0.28, 12.67], [-11.96, 2.21, 13.05], [-11.09, 4.41, 13.1], [-9.68, 2.45, 13.78], [-13.37, 4.66, 13.83], [-11.0, 0.44, 14.21], [-13.22, 0.64, 15.02], [-12.16, 3.07, 15.29], [-14.5, 4.64, 15.8], [-12.2, 5.51, 16.25], [-9.89, 1.52, 16.62], [-12.16, 1.13, 17.06], [-11.0, 3.28, 17.42], [-13.27, 4.16, 17.87], [-11.05, 5.73, 18.39], [-13.38, 2.01, 18.66], [-11.05, 2.21, 19.47], [-14.39, 4.14, 19.85], [-12.37, 0.19, 19.9], [-12.11, 4.38, 20.57], [-10.09, 0.44, 20.62], [-13.43, 2.37, 21.0], [-11.1, 2.57, 21.82], [-14.59, 5.0, 22.09], [-11.22, 0.42, 22.6], [-13.48, 1.29, 23.05], [-12.32, 3.45, 23.42], [-10.04, 3.06, 23.85], [-13.43, 5.21, 24.22], [-11.14, 6.09, 24.67], [-12.33, 1.51, 25.18], [-11.26, 3.94, 25.45], [-13.48, 4.14, 26.27], [-12.27, 6.07, 26.65], [-10.24, 2.12, 26.7], [-13.39, 0.16, 27.37], [-12.52, 2.37, 27.42], [-11.31, 4.3, 27.8], [-13.54, 4.5, 28.61], [-11.29, 0.76, 28.9], [-13.68, 2.34, 29.37], [-11.34, 3.18, 29.83], [-10.23, 5.29, 30.31], [-12.54, 4.9, 30.61], [-10.1, 0.96, 31.08], [-12.41, 1.93, 31.41], [-10.0, 3.26, 32.03], [-13.71, 5.92, 32.19], [-11.56, 5.48, 32.76], [-13.51, 1.97, 33.34], [-11.27, 1.32, 33.73], [-11.66, 2.52, 47.09], [-12.67, 4.36, 45.78], [-13.08, 1.38, 45.13], [-10.65, 0.41, 44.61], [-12.09, 3.31, 43.64], [-13.19, 5.43, 42.62], [-13.48, 2.17, 41.77], [-11.08, 1.28, 41.23], [-12.53, 4.19, 40.41], [-12.45, 0.14, 39.32], [-13.89, 3.08, 38.5], [-11.52, 2.15, 37.96], [-13.0, 5.11, 37.01], [-12.93, 1.11, 36.05], [-10.96, 5.61, 35.19], [-12.19, 3.34, 34.74], [-8.53, 4.05, 47.09], [-9.54, 5.9, 45.78], [-9.95, 2.92, 45.13], [-7.52, 1.94, 44.61], [-8.96, 4.84, 43.64], [-8.91, 0.82, 42.62], [-10.35, 3.71, 41.77], [-7.96, 2.81, 41.23], [-9.41, 5.72, 40.41], [-9.35, 1.68, 39.33], [-10.81, 4.6, 38.48], [-8.44, 3.66, 37.9], [-8.63, 0.45, 37.17], [-9.86, 2.42, 35.96], [-6.89, 0.5, 35.22], [-8.76, 4.14, 34.39], [-5.4, 5.59, 47.09], [-5.26, 1.29, 45.78], [-6.82, 4.45, 45.13], [-4.4, 3.48, 44.61], [-4.68, 0.23, 43.64], [-5.78, 2.35, 42.62], [-7.22, 5.25, 41.77], [-4.83, 4.35, 41.23], [-5.12, 1.11, 40.41], [-6.23, 3.22, 39.33], [-7.64, 6.07, 38.52], [-5.23, 5.22, 37.97], [-5.66, 1.93, 37.15], [-6.64, 4.13, 36.1], [-3.89, 2.35, 35.41], [-5.45, 5.97, 34.53], [-1.12, 0.98, 47.09], [-2.13, 2.82, 45.78], [-3.69, 5.99, 45.13], [-1.27, 5.02, 44.61], [-1.55, 1.77, 43.64], [-2.65, 3.89, 42.62], [-2.94, 0.63, 41.77], [-1.7, 5.89, 41.23], [-1.99, 2.65, 40.41], [-3.07, 4.78, 39.34], [-3.38, 1.52, 38.5], [-0.96, 0.63, 37.99], [-2.37, 3.56, 37.18], [-3.43, 5.62, 36.05], [-1.02, 4.18, 34.93], [-1.49, 1.65, 34.9]], "relaxed_positions_A": [[-8.51, 2.81, 6.67], [-6.24, 2.78, 7.16], [-9.76, 4.8, 7.49], [-7.4, 4.82, 8.23], [-5.32, 1.0, 8.36], [-7.49, 2.63, 9.03], [-9.78, 3.54, 9.51], [-8.63, 5.76, 9.77], [-6.36, 5.31, 10.27], [-8.57, 1.34, 10.63], [-6.26, 2.23, 11.11], [-8.61, 3.81, 11.58], [-6.4, 0.07, 11.86], [-8.62, 0.28, 12.67], [-7.41, 2.21, 13.05], [-6.54, 4.41, 13.1], [-5.13, 2.45, 13.78], [-8.81, 4.66, 13.83], [-6.45, 0.44, 14.21], [-8.67, 0.64, 15.02], [-7.6, 3.07, 15.29], [-9.94, 4.64, 15.8], [-7.65, 5.51, 16.25], [-5.33, 1.52, 16.62], [-7.61, 1.13, 17.06], [-6.45, 3.28, 17.42], [-8.71, 4.16, 17.87], [-6.5, 5.73, 18.39], [-8.83, 2.01, 18.66], [-6.49, 2.21, 19.47], [-9.84, 4.14, 19.85], [-7.81, 0.19, 19.9], [-7.56, 4.38, 20.57], [-5.53, 0.44, 20.62], [-8.88, 2.37, 21.0], [-6.54, 2.57, 21.82], [-10.03, 5.0, 22.09], [-6.66, 0.42, 22.6], [-8.92, 1.29, 23.05], [-7.76, 3.45, 23.42], [-5.48, 3.06, 23.85], [-8.88, 5.21, 24.22], [-6.58, 6.09, 24.67], [-7.77, 1.51, 25.18], [-6.7, 3.94, 25.45], [-8.92, 4.14, 26.27], [-7.71, 6.07, 26.65], [-5.69, 2.12, 26.7], [-8.83, 0.16, 27.37], [-7.96, 2.37, 27.42], [-6.75, 4.3, 27.8], [-8.97, 4.5, 28.66], [-6.78, 0.72, 28.91], [-9.15, 2.33, 29.32], [-6.8, 3.26, 29.81], [-5.65, 5.49, 30.17], [-7.84, 4.93, 30.94], [-5.57, 1.08, 30.91], [-7.88, 1.85, 31.28], [-5.44, 3.52, 31.75], [-9.12, 4.94, 32.89], [-6.62, 0.54, 32.78], [-8.86, 1.4, 33.31], [-7.09, 2.97, 33.79], [-3.95, 2.81, 6.67], [-1.68, 2.78, 7.16], [-5.21, 4.8, 7.49], [-2.84, 4.82, 8.23], [-0.76, 1.0, 8.36], [-2.93, 2.63, 9.03], [-5.23, 3.54, 9.51], [-4.08, 5.76, 9.77], [-1.8, 5.31, 10.27], [-4.01, 1.34, 10.63], [-1.7, 2.23, 11.11], [-4.05, 3.81, 11.58], [-1.85, 0.07, 11.86], [-4.06, 0.28, 12.67], [-2.85, 2.21, 13.05], [-1.98, 4.41, 13.1], [-0.57, 2.45, 13.78], [-4.26, 4.66, 13.83], [-1.89, 0.44, 14.21], [-4.11, 0.64, 15.02], [-3.04, 3.07, 15.29], [-5.39, 4.64, 15.8], [-3.09, 5.51, 16.25], [-0.78, 1.52, 16.62], [-3.05, 1.13, 17.06], [-1.89, 3.28, 17.42], [-4.15, 4.16, 17.87], [-1.94, 5.73, 18.39], [-4.27, 2.01, 18.66], [-1.94, 2.21, 19.47], [-5.28, 4.14, 19.85], [-3.26, 0.19, 19.9], [-3.0, 4.38, 20.57], [-0.98, 0.44, 20.62], [-4.32, 2.37, 21.0], [-1.99, 2.57, 21.82], [-5.47, 5.0, 22.09], [-2.1, 0.42, 22.6], [-4.37, 1.29, 23.05], [-3.21, 3.45, 23.42], [-0.93, 3.06, 23.85], [-4.32, 5.21, 24.22], [-2.03, 6.09, 24.67], [-3.21, 1.51, 25.18], [-2.15, 3.94, 25.45], [-4.37, 4.14, 26.27], [-3.16, 6.07, 26.65], [-1.13, 2.12, 26.7], [-4.28, 0.16, 27.37], [-3.4, 2.37, 27.42], [-2.2, 4.3, 27.8], [-4.4, 4.52, 28.63], [-2.18, 0.79, 28.9], [-4.5, 2.35, 29.37], [-2.23, 3.24, 29.9], [-1.08, 5.33, 30.28], [-3.35, 5.04, 30.67], [-1.0, 1.0, 31.05], [-3.28, 1.89, 31.54], [-0.92, 3.48, 32.14], [-4.54, 5.9, 32.3], [-2.14, 6.0, 33.16], [-4.8, 1.86, 33.34], [-3.74, 4.08, 33.67], [-13.06, 2.81, 6.67], [-10.79, 2.78, 7.16], [-14.32, 4.8, 7.49], [-11.96, 4.82, 8.23], [-9.88, 1.0, 8.36], [-12.04, 2.63, 9.03], [-0.67, 3.54, 9.51], [-13.19, 5.76, 9.77], [-10.91, 5.31, 10.27], [-13.13, 1.34, 10.63], [-10.81, 2.23, 11.11], [-13.16, 3.81, 11.58], [-10.96, 0.07, 11.86], [-13.17, 0.28, 12.67], [-11.96, 2.21, 13.05], [-11.09, 4.41, 13.1], [-9.68, 2.45, 13.78], [-13.37, 4.66, 13.83], [-11.0, 0.44, 14.21], [-13.22, 0.64, 15.02], [-12.16, 3.07, 15.29], [-14.5, 4.64, 15.8], [-12.2, 5.51, 16.25], [-9.89, 1.52, 16.62], [-12.16, 1.13, 17.06], [-11.0, 3.28, 17.42], [-13.27, 4.16, 17.87], [-11.05, 5.73, 18.39], [-13.38, 2.01, 18.66], [-11.05, 2.21, 19.47], [-14.39, 4.14, 19.85], [-12.37, 0.19, 19.9], [-12.11, 4.38, 20.57], [-10.09, 0.44, 20.62], [-13.43, 2.37, 21.0], [-11.1, 2.57, 21.82], [-14.59, 5.0, 22.09], [-11.22, 0.42, 22.6], [-13.48, 1.29, 23.05], [-12.32, 3.45, 23.42], [-10.04, 3.06, 23.85], [-13.43, 5.21, 24.22], [-11.14, 6.09, 24.67], [-12.33, 1.51, 25.18], [-11.26, 3.94, 25.45], [-13.48, 4.14, 26.27], [-12.27, 6.07, 26.65], [-10.24, 2.12, 26.7], [-13.39, 0.16, 27.37], [-12.52, 2.37, 27.42], [-11.31, 4.3, 27.8], [-13.54, 4.49, 28.62], [-11.32, 0.74, 28.86], [-13.66, 2.34, 29.38], [-11.37, 3.16, 29.8], [-10.13, 5.24, 30.38], [-12.46, 4.94, 30.61], [-10.17, 0.93, 30.93], [-12.43, 1.79, 31.39], [-10.26, 3.09, 32.01], [-13.63, 5.82, 32.29], [-11.23, 5.61, 32.69], [-13.46, 1.85, 33.38], [-11.25, 1.24, 33.79], [-11.65, 2.49, 47.21], [-12.66, 4.33, 45.91], [-13.07, 1.35, 45.26], [-10.65, 0.37, 44.74], [-12.08, 3.27, 43.77], [-13.18, 5.4, 42.75], [-13.47, 2.14, 41.9], [-11.08, 1.25, 41.36], [-12.53, 4.16, 40.54], [-12.44, 0.09, 39.44], [-13.89, 3.04, 38.62], [-11.52, 2.12, 38.07], [-13.0, 5.06, 37.13], [-12.92, 1.05, 36.15], [-11.08, 5.55, 35.27], [-12.17, 3.22, 34.86], [-8.52, 4.02, 47.21], [-9.53, 5.87, 45.91], [-9.94, 2.89, 45.26], [-7.52, 1.91, 44.74], [-8.96, 4.81, 43.77], [-8.9, 0.79, 42.75], [-10.34, 3.68, 41.9], [-7.95, 2.78, 41.36], [-9.4, 5.69, 40.54], [-9.34, 1.63, 39.44], [-10.8, 4.55, 38.6], [-8.4, 3.62, 38.06], [-8.65, 0.41, 37.26], [-9.83, 2.38, 36.11], [-6.93, 0.72, 35.33], [-8.77, 4.41, 35.04], [-5.4, 5.56, 47.21], [-5.25, 1.26, 45.91], [-6.81, 4.42, 45.26], [-4.39, 3.45, 44.74], [-4.67, 0.2, 43.77], [-5.77, 2.32, 42.75], [-7.21, 5.21, 41.9], [-4.82, 4.32, 41.36], [-5.11, 1.08, 40.54], [-6.2, 3.18, 39.44], [-7.65, 6.05, 38.65], [-5.23, 5.2, 38.1], [-5.58, 1.88, 37.27], [-6.56, 4.03, 36.24], [-3.81, 2.22, 35.51], [-5.57, 5.92, 34.56], [-1.11, 0.95, 47.21], [-2.12, 2.79, 45.91], [-3.69, 5.96, 45.26], [-1.26, 4.99, 44.74], [-1.55, 1.74, 43.77], [-2.64, 3.86, 42.75], [-2.93, 0.6, 41.9], [-1.69, 5.86, 41.36], [-1.99, 2.62, 40.54], [-3.06, 4.73, 39.45], [-3.35, 1.47, 38.64], [-0.95, 0.6, 38.09], [-2.4, 3.52, 37.28], [-3.49, 5.59, 36.18], [-0.94, 4.01, 35.17], [-1.43, 1.54, 34.95]], "largest_force_eV_per_A": 0.057}, "notes_on_the_results": {"warnings": ["Alone, the slab of Fe₃Al₂Si₃ has states deep in its gap, as a face that isn't fully reconstructed does. Its bare levels, the dipole and the work may therefore be far from a real surface's, and so may the line-up where the crystals hardly bond.", "The Fermi level has reached r²SCAN's own valence band, whose carriers hold it back, so the barriers are less sure. The edges are read just behind the relaxed atoms.", "TaAs has few states at its Fermi level, which its faces, strain or doping can therefore move, and it's calculated without spin–orbit coupling.", "The joined cell has rearranged, moving an atom of Al in Fe₃Al₂Si₃ by 2.6 Å, and another search could end elsewhere."]}, "run_times": ["structure search with the learned potential PET-MAD and D3 (256 atoms): 720 s on 16 vCPUs (AMD EPYC).", "r²SCAN+rVV10 potentials and edges of a bulk crystal in our DFT code (16 atoms): 7 s on 16 vCPUs (AMD EPYC).", "HSE06 band edges of a bulk crystal in our DFT code (16 atoms): 9 s on 16 vCPUs (AMD EPYC).", "r²SCAN+rVV10 relaxation of a slab in our DFT code, 6 runs (64 to 256 atoms): 58 to 3,778 s each on 16 vCPUs (AMD EPYC, Intel Xeon).", "r²SCAN+rVV10 single point of a slab in our DFT code, 2 runs (256 atoms): 579 to 602 s each on 60 vCPUs (Intel Xeon).", "r²SCAN+rVV10 single point of a slab in our DFT code, 3 runs (64 to 192 atoms): 147 to 593 s each on 16 vCPUs (Intel Xeon)."]}